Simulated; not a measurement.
{"reaction": "Ru(cod)(CO)2 + N2O → RuO(cod)(CO)2 + N2", "what": "Oxidation in the gas: N2O gives its O to the metal.", "abbreviations": {"cod": "1,5-cyclooctadiene, C8H12"}, "about": "One reaction of two uncharged molecules in the gas. The first is a precursor for atomic layer or chemical vapour deposition, a fragment of one or the product of its earlier exchanges, and the other a co-reactant, etchant, by-product or radical that it may meet. Such reactions run where doses overlap, and are only analogues of those on a surface. The reaction was listed by rule, so the same pair may react faster in another way, and its molecules may never have been made. Each is taken as a monomer, though some, such as BH3 and many of Al's, dimerise. Formulas show which atoms are joined, and no multiple bonds.", "method": {"program": "PySCF 2.15.1, in Gaussian basis sets with density fitting. Elements beyond Kr have scalar-relativistic core potentials, and lighter ones no relativity.", "search": "The learned potential OrbMol-v2 searched each molecule's shapes, conformers and spins. It sought the path from random guesses with the bonds half made, and by drawing the free molecules together, and followed each saddle down on both sides. Isomers of one complex are taken to interconvert freely.", "structures": "The lowest few forms of each molecule and the lowest path's saddles were relaxed in ωB97X-D3(BJ), in def2-TZVP with def2-SVP on C and H. So were that path's intermediates, and the reactants' complex and the deepest one where the potential binds them by over 34 kJ/mol, in one whole spin. That functional also gave the harmonic vibrations (by finite differences), the dipoles, the Mayer bond orders and the Hirshfeld charges, whose free atoms are spherical, spin-restricted Hartree–Fock ones.", "energies": "Single points on those structures in def2-TZVPD, with no counterpoise correction. ωB97M-V is the main method, and each molecule has the spin that is lowest in it. Open shells are unrestricted, and so is a singlet saddle, pair's complex or molecule with a partly filled d shell, where ωB97X-D3(BJ) finds that lower. Those states were tested for stability only in that functional, from which the others start. The d⁰ molecules of Cr, Ru and Os were tested too, unless a doubt says otherwise, but are taken as open shells only where all four functionals prefer that by 8 kJ/mol or more, since exact exchange favours it. Other singlet molecules are restricted and untested. r²SCAN has no exact exchange, and usually puts barriers too low. Spin–orbit coupling is left out, but for the levels of free O, OH and halogen atoms, which are from separate first-order PBE0 runs in our DFT code.", "thermal_terms": "Ideal gases at 1 bar, of rigid rotors with unscaled harmonic vibrations, each in one conformer. The entropy of modes under about 100 cm⁻¹ is damped by Grimme's formula. All the methods share these terms."}, "known_errors": ["Against measurements on small molecules, ωB97M-V missed three of our five marks. Its reaction enthalpies are off by 7 kJ/mol on average (8%) in 27 cases with no transition metal, which passed, and by 20 (24%) in 14 with one, which missed. Its 16 rates of abstraction are off threefold on average, which passed. Its 12 other rates are off twentyfold, and their changes between like cases by 106%, which missed. The worst are its only two of transition metals: Ti(NMe2)4 with NH3 is ten million times too slow, for no known reason, and Fe(CO)4 with H2, which changes spin, 20,000 times too fast. Its 20 activation energies are off by 7 kJ/mol (42%), which missed. In that order CCSD(T), which lacks that Ti case, is off by 6%, 16%, elevenfold, eightfold and 21%. Four more cases have no calculated rate. Nearly all the rates are of silanes and germanes, and none is of Mo, W, Ru, Rh or Ir, nor of an exchange between centres, a silylation, an addition to an oxo or a transfer of O.", "In 47 random cases with a rate, most of them small, a separate search from other random starts gave one over ten times higher in 1 (2%), by 300,000 times, and over ten times lower in 2.", "DFT refines only the potential's lowest saddle for a stage, unless that fails. "], "molecules": {"Ru(cod)(CO)2": {"spin": "singlet", "charges_e": ["Ru +0.24"], "dipole_D": 3.51, "symmetry_number": 1}, "N2O": {"spin": "singlet", "reacting_bonds": ["N–O 1.18 Å, order 1.74"], "charges_e": ["N +0.22"], "dipole_D": 0.16, "symmetry_number": 1}, "RuO(cod)(CO)2": {"spin": "singlet", "other_spins_over_it_kJ_mol": {"triplet": {"ωB97M-V": 33.6, "PW6B95-D3(BJ)": 37.4, "PBE0-D3(BJ)": 32.8, "r²SCAN-D4": 38.1}}, "reacting_bonds": ["Ru–O 1.77 Å, order 1.53"], "charges_e": ["Ru +0.41"], "dipole_D": 5.93, "symmetry_number": 1}, "N2": {"spin": "singlet", "dipole_D": 0.0, "symmetry_number": 2}}, "reaction_enthalpy_at_298_K_kJ_mol": {"ωB97M-V": -129.0, "PW6B95-D3(BJ)": -101.6, "PBE0-D3(BJ)": -83.7, "r²SCAN-D4": -103.3, "range": "45.3 kJ/mol, 43% of their mean size", "signs": "agree"}, "of_which_zero_point_kJ_mol": -4.4, "reaction_entropy_at_298_K_J_mol_K": -5.6, "ωB97M-V_reaction_free_energy_at_1_bar_kJ_mol": {"100 °C": -126.9, "200 °C": -126.6, "300 °C": -126.3, "400 °C": -126.1}, "doubts": ["N2O's saddles are easily missed. In 49 such reactions of carbonyls, half as many tries again raised three rates (6%) by two to six powers of ten, so a far faster path may exist.", "Some of these results are doubtful; see the notes after them."], "notes_on_the_results": {"doubts": ["In ωB97X-D3(BJ) RuO(cod)(CO)2 has a singlet form at least 161 kJ/mol lower, in which a new C–O bond has formed, so it may not last."]}, "run_times": ["search over shapes, conformers and spins, with the learned potential OrbMol-v2, 2 runs (25 to 26 atoms): 94 to 238 s each on 16 vCPUs (AMD EPYC, Intel Xeon).", "ωB97X-D3(BJ) relaxations and vibrations, and single points in four functionals, in PySCF, 2 runs (25 to 26 atoms): 3,634 to 12,344 s each on 16 vCPUs (AMD EPYC).", "search over shapes, conformers and spins, with the learned potential OrbMol-v2, 2 runs (2 to 3 atoms): 12 to 19 s each on 4 vCPUs (AMD EPYC, Intel Xeon).", "ωB97X-D3(BJ) relaxations and vibrations, and single points in four functionals, in PySCF, 2 runs (2 to 3 atoms): 9 to 39 s each on 4 vCPUs (AMD EPYC).", "search for a reaction's path, with the learned potential OrbMol-v2, 3 runs (28 atoms): 3,549 to 4,618 s each on 16 vCPUs (AMD EPYC).", "ωB97X-D3(BJ) saddle search and vibrations, and single points in four functionals, in PySCF (28 atoms): 17,866 s on 16 vCPUs (Intel Xeon)."]}